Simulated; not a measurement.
{"title": "Diffusion of Br through OsAl, as an interstitial", "series": ["Br in intermetallic compounds, between the sites", "Light impurities in OsAl, between the sites"], "method": "Plane-wave PAW DFT in VASP 6.6.1, in a neutral periodic cell of the ideal crystal, of fixed size, with no spin–orbit coupling. The supercells have no spin, though PBEsol tested the guest's main structures for a moment. The learned potentials PET-MAD-S 1.6 and PET-OMat-S 1.0 proposed structures and shaped the optimiser's steps, and give none of the values. r²SCAN relaxed them with quicker settings: a coarse 2×2×2 k-mesh, a smearing of 0.2 eV, a cutoff of 400 eV, and softer PAW datasets, some with fewer semicore shells. Those also gave the guest's force constants, by central differences with the host held still. Its final energies are single points at 500 eV, with the recommended or harder datasets, on a 5×5×5 mesh in the coarse mesh's density (Harris's energy), extrapolated from a smearing of 0.1 eV to none. For those each structure was given any symmetry that it had within 0.1 Å, and stretched to those datasets' lattice, which was relaxed at 800 eV. r²SCAN+rVV10, PBEsol and RPBE gave single points at those structures on the coarse mesh, stretched to each one's own lattice (for r²SCAN+rVV10 only to first order, by the pressure), and take r²SCAN's correction for the mesh and its force constants. Each relaxed its own gases and elements.", "search": "Between them the potentials found 14 forms and tried 94 paths. r²SCAN's runs on those that could matter numbered 15 for single points, 1 for relaxations and 4 for searches for saddles. Each new saddle that converged was followed down to its ends. Twenty random cases were searched again, harder and from another seed but with the same potentials. They gave no path that was over 0.02 eV (1%) lower. The guest may push out a host atom that stays near, but the crystal has no other defect. In a real film, grain boundaries are often much faster than the lattice.", "definitions": "A migration barrier is the highest saddle of the lowest path found on which the guest can travel without end in those directions, over its lowest form. Directions are on the conventional cell's three axes. The diffusivity is a lone interstitial's, from harmonic transition-state theory for each hop found, summed over the crystal's network of them. It counts only the guest's own vibrations, and leaves out the host's, tunnelling, recrossing, expansion, melting and changes of phase. The theory fails where a barrier is under a few kT, and an error of 0.1 eV is 0.75 decades at 400 °C. The activation energy and D₀ are those of the tangent to ln D against 1/kT. The permeability is the interstitials' steady flux times a film's thickness, with 1 bar of each named gas on one side and no guest on the other. It assumes a dilute solution, surfaces in equilibrium with the gases, and that no compound of the guest forms, so under a reactive gas it's only a coefficient, to be scaled down to the guest's real activity. A relaxation volume is the defect's swelling of the crystal at a fixed shape: the rise in the cell's pressure times its volume, over the bulk modulus for an even scaling of the perfect crystal. A free crystal's can differ much where the crystal is anisotropic or its atoms shift under pressure, and a small one even in sign. The strain energy is roughly what the even swelling would release, and hasn't been taken off.", "known_errors": "We found no sound measurement for this sort of guest and host, so these values are unchecked. In tests, a still finer mesh moved barriers by up to 0.04 eV (3%) in eight cases, harder datasets at 600 eV by up to 0.01 eV (1%) in six, and a self-consistent density by as much in five. The fine mesh's own correction can be 0.2 eV (about 10%), so the path that the coarse one chose may not be quite the lowest. The cell's size wasn't tested. Relaxation volumes come from the coarse mesh, and were up to 12% off for five interstitials, and probably about 20% for copper's vacancy, though one doubtful test gave 50%. A hop that seemed to lie well under the highest had only one single point, which can miss its top.", "doubts": ["Some of these results are doubtful; see the notes after them."], "host": {"name": "OsAl", "structure": "CsCl type", "space_group": "Pm-3m (221)", "r²SCAN lattice constants, Å": [2.998, 2.998, 2.998], "r²SCAN bulk modulus, under a uniform stretch with no relaxation, GPa": 260, "supercell": "108 sites, about 13 Å or more from their images", "formation energy, eV per atom": {"r²SCAN": -0.48, "r²SCAN+rVV10": -0.46, "PBEsol": -0.37, "RPBE": -0.39}, "r²SCAN mean Bader charges, e": {"Os": -2.2, "Al": 2.2}}, "traps": "In r²SCAN, the Al vacancy binds this guest by 5.90 eV. That vacancy isn't a plain one: when alone a host atom takes another element's site. In r²SCAN, the Os vacancy binds this guest by 6.12 eV. With vacancies in equilibrium, r²SCAN has at most about 10^-35 of the guests as interstitials at 400 °C. So a measured diffusivity would be that much lower, unless the guest moves faster with vacancies, which wasn't calculated. Such traps lower the effective diffusivity, but not the steady permeation by interstitials.", "values": {"migration barrier in all three dimensions, eV": {"static": {"r²SCAN": 1.02, "r²SCAN+rVV10": 1.04, "PBEsol": 1.03, "RPBE": 0.89}, "with zero-point energies": {"r²SCAN": 1.01, "r²SCAN+rVV10": 1.03, "PBEsol": 1.02, "RPBE": 0.88}}, "agreement": "r²SCAN, r²SCAN+rVV10, PBEsol and RPBE put the lowest static barrier from 0.89 to 1.04 eV, a spread of 15% of r²SCAN's value.", "diffusivity": {"log₁₀ D, with D in m²/s": {"100 °C": {"r²SCAN": -20.2, "r²SCAN+rVV10": -20.4, "PBEsol": -20.4, "RPBE": -18.5}, "400 °C": {"r²SCAN": -14.1, "r²SCAN+rVV10": -14.2, "PBEsol": -14.2, "RPBE": -13.1}, "800 °C": {"r²SCAN": -11.2, "r²SCAN+rVV10": -11.3, "PBEsol": -11.3, "RPBE": -10.6}}, "activation energy at 400 °C, eV": {"r²SCAN": 1.02, "r²SCAN+rVV10": 1.04, "PBEsol": 1.03, "RPBE": 0.89}, "log₁₀ D₀ at 400 °C, with D₀ in m²/s": {"r²SCAN": -6.4, "r²SCAN+rVV10": -6.4, "PBEsol": -6.4, "RPBE": -6.4}}, "log₁₀ of the permeability, in atoms m⁻¹ s⁻¹": {"under Br₂": {"100 °C": {"r²SCAN": -109.1, "r²SCAN+rVV10": -107.3, "PBEsol": -102.0, "RPBE": -105.9}, "400 °C": {"r²SCAN": -52.8, "r²SCAN+rVV10": -51.7, "PBEsol": -48.8, "RPBE": -51.0}, "800 °C": {"r²SCAN": -26.6, "r²SCAN+rVV10": -25.9, "PBEsol": -24.1, "RPBE": -25.4}}, "under HBr and H₂": {"100 °C": {"r²SCAN": -116.8, "r²SCAN+rVV10": -114.9, "PBEsol": -109.5, "RPBE": -112.7}, "400 °C": {"r²SCAN": -57.2, "r²SCAN+rVV10": -56.1, "PBEsol": -53.2, "RPBE": -55.0}, "800 °C": {"r²SCAN": -29.5, "r²SCAN+rVV10": -28.8, "PBEsol": -27.0, "RPBE": -28.1}}}}, "the lowest form, in r²SCAN": {"form": "The guest lies 1.5 Å from the nearest site, which is one of Al.", "guest's nearest atoms' distances, Å": {"Al": [2.2, 2.2], "Os": [2.36, 2.36, 2.36, 2.36]}, "guest's Bader charge, e": -0.76, "guest's Bader volume, Å³": 15.2, "quanta of the guest's vibrations, meV": [33, 33, 35], "relaxation volume, Å³": 27.5, "strain energy of the fixed cell, eV": 0.42, "atoms around the guest (x y z from it, Å)": "Al 0.00 2.20 0.00; Al 0.00 -2.20 0.00; Os -1.67 0.00 1.67; Os 1.67 0.00 -1.67; Os -1.67 0.00 -1.67; Os 1.67 0.00 1.67; Al 0.00 -1.57 3.01; Al -3.01 -1.57 0.00; Al 0.00 1.57 -3.01; Al 3.01 1.57 0.00; Al 0.00 -1.57 -3.01; Al 3.01 -1.57 0.00; Al 0.00 1.57 3.01; Al -3.01 1.57 0.00"}, "the highest saddle for travel in all three dimensions, in r²SCAN": {"on a hop in which": "the guest moves 1.3 Å", "form": "The guest lies 1.48 Å from the nearest site, which is one of Al.", "guest's nearest atoms' distances, Å": {"Al": [2.14, 2.51, 2.51], "Os": [2.27, 2.27]}, "guest's Bader charge, e": -0.89, "guest's Bader volume, Å³": 16.3, "quanta of the guest's vibrations across the path, meV": [37, 40], "relaxation volume, Å³": 29.7, "strain energy of the fixed cell, eV": 0.49, "atoms around the guest (x y z from it, Å)": "Al 1.51 1.51 0.00; Os -0.59 -0.59 2.11; Os -0.59 -0.59 -2.11; Al 1.18 -2.21 0.00; Al -2.21 1.18 0.00; Al -2.04 -2.04 0.00; Os 2.52 -0.46 -1.52; Os -0.46 2.52 -1.52; Os 2.52 -0.46 1.52; Os -0.46 2.52 1.52; Al 1.14 1.14 -3.04; Al 1.14 1.14 3.04"}, "path": {"about": "These hops can be repeated without end, with any steps between forms that differ by under 0.35 Å, which are taken to have no barrier and aren't listed. Energies here are r²SCAN's with the quicker settings, which can be 0.1 eV or more off, over form A, which is the lowest. A form with no energy wasn't fully relaxed in DFT, and its shape may be a learned potential's.", "forms": {"A": {"energy, eV": 0.0, "form": "The guest lies 1.5 Å from the nearest site, which is one of Al.", "guest's nearest atoms' distances, Å": {"Al": [2.2, 2.2], "Os": [2.36, 2.36, 2.36, 2.36]}}, "B": {"energy, eV": null, "form": "The guest lies 1.6 Å from the nearest site, which is one of Al.", "guest's nearest atoms' distances, Å": {"Al": [2.21, 2.21], "Os": [2.31, 2.32, 2.58, 2.6]}}}, "hops": [{"from": "A", "to": "B", "top, eV": null, "note": "No saddle was shown to join these forms. The path is a learned potential's or a straight one, which DFT checked only by single points."}, {"from": "B", "to": "B", "in which": "the guest moves 1.3 Å", "top, eV": 1.07}, {"from": "B", "to": "A", "top, eV": null, "note": "No saddle was shown to join these forms. The path is a learned potential's or a straight one, which DFT checked only by single points."}]}, "notes_on_the_results": {"doubts": ["The fixed cell holds 0.42 eV of strain with the lowest interstitial, and in a larger one its energy would probably be lower by half of that or more.", "The fixed cell holds 0.49 eV of strain with the highest saddle, and in a larger one its energy would probably be lower by half of that or more."]}, "run_times": ["a perfect crystal, relaxed in r²SCAN in VASP, 4 runs (1 to 2 atoms): 27 to 137 s each on 32 vCPUs (AMD EPYC).", "a perfect crystal, relaxed in PBEsol in VASP, 3 runs (1 to 2 atoms): 27 to 79 s each on 32 vCPUs (AMD EPYC).", "a perfect crystal, relaxed in RPBE in VASP, 3 runs (1 to 2 atoms): 27 to 114 s each on 32 vCPUs (AMD EPYC, Intel Xeon).", "a perfect crystal, relaxed in r²SCAN+rVV10 in VASP, 3 runs (1 to 2 atoms): 52 to 134 s each on 32 vCPUs (AMD EPYC, Intel Xeon).", "a reference gas, relaxed in r²SCAN in VASP, with its vibrations, 3 runs (2 atoms): 171 to 225 s each on 16 vCPUs (AMD EPYC).", "a reference gas, relaxed in PBEsol in VASP, with its vibrations, 3 runs (2 atoms): 78 to 195 s each on 16 vCPUs (AMD EPYC).", "a reference gas, relaxed in RPBE in VASP, with its vibrations, 3 runs (2 atoms): 80 to 177 s each on 16 vCPUs (AMD EPYC).", "a reference gas, relaxed in r²SCAN+rVV10 in VASP, with its vibrations, 3 runs (2 atoms): 389 to 766 s each on 16 vCPUs (AMD EPYC).", "single points in r²SCAN and r²SCAN+rVV10 in VASP, with Bader charges by critic2, and r²SCAN's levels on the fine mesh, 3 runs (108 to 109 atoms): 2,619 to 3,832 s each on 32 vCPUs (AMD EPYC, Intel Xeon).", "a PBEsol single point in VASP, on the coarse mesh, 3 runs (108 to 109 atoms): 424 to 809 s each on 16 vCPUs (AMD EPYC, Intel Xeon).", "a RPBE single point in VASP, on the coarse mesh, 3 runs (108 to 109 atoms): 488 to 540 s each on 16 vCPUs (AMD EPYC).", "a search for forms and paths with the learned potential PET-MAD-S 1.6, which only proposes structures (109 atoms): 804 s on 8 vCPUs (Intel Xeon).", "a search for forms and paths with the learned potential PET-OMat-S 1.0, which only proposes structures (109 atoms): 450 s on 8 vCPUs (Intel Xeon).", "the choice of the next runs, with any further paths from the learned potential PET-MAD-S 1.6, 5 runs: 2 to 4 s each on 4 vCPUs (AMD EPYC, Intel Xeon).", "a r²SCAN single point in VASP, to screen a proposed structure, 15 runs (109 atoms): 471 to 1,051 s each on 16 vCPUs (AMD EPYC, Intel Xeon).", "a r²SCAN relaxation in VASP, with the guest's force constants (109 atoms): 2,327 s on 32 vCPUs (AMD EPYC).", "a r²SCAN search for a saddle in VASP, with the guest's force constants and a descent to its ends, 2 runs (109 atoms): 2,853 to 3,356 s each on 32 vCPUs (AMD EPYC, Intel Xeon).", "a r²SCAN search for a saddle in VASP, from an elastic band, with the guest's force constants and a descent to its ends, 2 runs (109 atoms): 5,931 to 16,546 s each on 32 vCPUs (AMD EPYC).", "PBEsol single points in VASP, with and without spin, 2 runs (109 atoms): 1,122 to 1,128 s each on 16 vCPUs (AMD EPYC)."]}